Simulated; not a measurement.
{"series": "Ag clusters on Mo(110), with half a layer of O in threefold hollows (2×1)", "what_changes": "the number of atoms", "about": "These values are gathered from the members' own records, and the series may have further members that aren't given here. A pair of members is compared in the methods that have both. The methods disagree on it if two put it in opposite orders, each by more than any stated margin, and it's otherwise too close to tell if one is within that margin. Signs are counted likewise. A percentage is null where the mean size is within the margin. Agreement between methods doesn't show that they're right.", "quantities": [{"quantity": "binding of the last atom, against a lone adatom, in eV", "methods_and_checks": ["Slab DFT in our DFT code, on the lowest flat and heaped clusters that a search with learned potentials and DFT found. Each semilocal method relaxed those, and any hybrid's or VASP's values are single points. A positive binding is a gain. One that breaks or much stretches a bond of the slab counts as reacted, and is used only where no other was found, or where most clusters react. A cluster is heaped if an atom sits on top of others, or stands over 1.2 Å above one and clearly further from the slab, so an upright one counts. Any other is called flat, and can be tilted, puckered or even three-dimensional. Either may be a saddle. This method missed our own marks against measurements. In r²SCAN+rVV10, dimers' binding on metals had a median error of 47% (0.09 eV; always guessing the measured median gives 34%), too strong in 6 of 14, with the right sign in 10 of 11 changes over 0.1 eV. Lone atoms' binding, nearly all on metals, had a median error of 26% (0.53 eV; always guessing the measured median gives 15%), too strong in 21 of 26, with the right sign in 48 of 62 changes over 0.1 eV. Whether the flat cluster of six is the lower gave the observed wetting in 50 of 59 pairs, and wrongly said 'wets' in 9 and 'does not wet' in 0, while guessing that metals alone are wetted gets 50. No nitride, silica or passivated face was among these. The search can miss a form's lowest cluster, and the slab, its mesh or a sheet's cell can be too small. A search of twice the effort from another seed, on 25 random pairs whose surface mostly stays intact, ended over 0.1 eV lower for 8 of 129 structures and as much higher for 1 (by at most 1.2 eV, or 11% of that one's binding against free atoms). It found 6 forms that the first hadn't, and missed 3. With a denser mesh (and a metal one layer thicker) or a wider sheet, the binding per atom of 12 clusters of four against free atoms moved by at most 0.09 eV (2%). Heaped less flat moved by at most 0.11 eV (10% of its mean size), but for one case whose new search missed the lowest heap, by 2.0 eV."], "members": [{"member": "2 atoms", "note": "Its own record lists doubts.", "r²SCAN+rVV10": 0.27, "RPBE": 0.18, "PBEsol": 0.28}, {"member": "3 atoms", "note": "Its own record lists doubts.", "r²SCAN+rVV10": 0.31, "RPBE": 0.2, "PBEsol": 0.33}, {"member": "4 atoms", "note": "Its own record lists doubts.", "r²SCAN+rVV10": -0.27, "RPBE": -0.05, "PBEsol": -0.33}, {"member": "5 atoms", "note": "Its flat form's atoms differ in height by 1.1 Å, so that form isn't a level layer. Its own record lists doubts.", "r²SCAN+rVV10": -0.03, "RPBE": 0.17, "PBEsol": -0.05}, {"member": "6 atoms", "note": "Its flat form's atoms differ in height by 1.1 Å, so that form isn't a level layer. Its own record lists doubts.", "r²SCAN+rVV10": 0.28, "RPBE": -0.12, "PBEsol": 0.23}], "agreement": {"margin": 0.05, "all methods": {"on_each_member's_sign": {"agree": 2, "disagree": 1, "too_close_to_tell": 2}, "on_each_pair's_order": {"agree": 3, "disagree": 2, "too_close_to_tell": 5}}, "RPBE against r²SCAN+rVV10": {"on_each_member's_sign": {"agree": 2, "disagree": 1, "too_close_to_tell": 2}, "on_each_pair's_order": {"agree": 3, "disagree": 2, "too_close_to_tell": 5}, "mean_difference": -0.036, "mean_absolute_difference_as_percent_of_the_mean_size": 87.9, "mean_absolute_difference_in_changes_between_members_as_percent_of_their_mean_size": 105.4}, "PBEsol against r²SCAN+rVV10": {"on_each_member's_sign": {"agree": 4, "disagree": 0, "too_close_to_tell": 1}, "on_each_pair's_order": {"agree": 7, "disagree": 0, "too_close_to_tell": 3}, "mean_difference": -0.02, "mean_absolute_difference_as_percent_of_the_mean_size": 13.8, "mean_absolute_difference_in_changes_between_members_as_percent_of_their_mean_size": 15.0}}}, {"quantity": "energy per atom over the bulk metal, in eV", "methods_and_checks": ["Slab DFT in our DFT code, on the lowest flat and heaped clusters that a search with learned potentials and DFT found. Each semilocal method relaxed those, and any hybrid's or VASP's values are single points. A positive binding is a gain. One that breaks or much stretches a bond of the slab counts as reacted, and is used only where no other was found, or where most clusters react. A cluster is heaped if an atom sits on top of others, or stands over 1.2 Å above one and clearly further from the slab, so an upright one counts. Any other is called flat, and can be tilted, puckered or even three-dimensional. Either may be a saddle. This method missed our own marks against measurements. In r²SCAN+rVV10, dimers' binding on metals had a median error of 47% (0.09 eV; always guessing the measured median gives 34%), too strong in 6 of 14, with the right sign in 10 of 11 changes over 0.1 eV. Lone atoms' binding, nearly all on metals, had a median error of 26% (0.53 eV; always guessing the measured median gives 15%), too strong in 21 of 26, with the right sign in 48 of 62 changes over 0.1 eV. Whether the flat cluster of six is the lower gave the observed wetting in 50 of 59 pairs, and wrongly said 'wets' in 9 and 'does not wet' in 0, while guessing that metals alone are wetted gets 50. No nitride, silica or passivated face was among these. The search can miss a form's lowest cluster, and the slab, its mesh or a sheet's cell can be too small. A search of twice the effort from another seed, on 25 random pairs whose surface mostly stays intact, ended over 0.1 eV lower for 8 of 129 structures and as much higher for 1 (by at most 1.2 eV, or 11% of that one's binding against free atoms). It found 6 forms that the first hadn't, and missed 3. With a denser mesh (and a metal one layer thicker) or a wider sheet, the binding per atom of 12 clusters of four against free atoms moved by at most 0.09 eV (2%). Heaped less flat moved by at most 0.11 eV (10% of its mean size), but for one case whose new search missed the lowest heap, by 2.0 eV."], "members": [{"member": "2 atoms", "note": "Its own record lists doubts.", "r²SCAN+rVV10": 0.65, "RPBE": 0.43, "PBEsol": 0.61}, {"member": "3 atoms", "note": "Its own record lists doubts.", "r²SCAN+rVV10": 0.59, "RPBE": 0.39, "PBEsol": 0.55}, {"member": "4 atoms", "note": "Its own record lists doubts.", "r²SCAN+rVV10": 0.7, "RPBE": 0.44, "PBEsol": 0.68}, {"member": "5 atoms", "note": "Its flat form's atoms differ in height by 1.1 Å, so that form isn't a level layer. Its own record lists doubts.", "r²SCAN+rVV10": 0.73, "RPBE": 0.42, "PBEsol": 0.71}, {"member": "6 atoms", "note": "Its flat form's atoms differ in height by 1.1 Å, so that form isn't a level layer. Its own record lists doubts.", "r²SCAN+rVV10": 0.69, "RPBE": 0.46, "PBEsol": 0.68}], "agreement": {"margin": 0.04, "all methods": {"on_each_member's_sign": {"agree": 5, "disagree": 0}, "on_each_pair's_order": {"agree": 2, "disagree": 0, "too_close_to_tell": 8}}, "RPBE against r²SCAN+rVV10": {"on_each_member's_sign": {"agree": 5, "disagree": 0}, "on_each_pair's_order": {"agree": 2, "disagree": 0, "too_close_to_tell": 8}, "mean_difference": -0.244, "mean_absolute_difference_as_percent_of_the_mean_size": 36.3, "mean_absolute_difference_in_changes_between_members_as_percent_of_their_mean_size": 78.8}, "PBEsol against r²SCAN+rVV10": {"on_each_member's_sign": {"agree": 5, "disagree": 0}, "on_each_pair's_order": {"agree": 6, "disagree": 0, "too_close_to_tell": 4}, "mean_difference": -0.026, "mean_absolute_difference_as_percent_of_the_mean_size": 3.9, "mean_absolute_difference_in_changes_between_members_as_percent_of_their_mean_size": 24.2}}}, {"quantity": "heaped less flat, for the whole cluster (positive if flat is lower), in eV", "methods_and_checks": ["Slab DFT in our DFT code, on the lowest flat and heaped clusters that a search with learned potentials and DFT found. Each semilocal method relaxed those, and any hybrid's or VASP's values are single points. A positive binding is a gain. One that breaks or much stretches a bond of the slab counts as reacted, and is used only where no other was found, or where most clusters react. A cluster is heaped if an atom sits on top of others, or stands over 1.2 Å above one and clearly further from the slab, so an upright one counts. Any other is called flat, and can be tilted, puckered or even three-dimensional. Either may be a saddle. This method missed our own marks against measurements. In r²SCAN+rVV10, dimers' binding on metals had a median error of 47% (0.09 eV; always guessing the measured median gives 34%), too strong in 6 of 14, with the right sign in 10 of 11 changes over 0.1 eV. Lone atoms' binding, nearly all on metals, had a median error of 26% (0.53 eV; always guessing the measured median gives 15%), too strong in 21 of 26, with the right sign in 48 of 62 changes over 0.1 eV. Whether the flat cluster of six is the lower gave the observed wetting in 50 of 59 pairs, and wrongly said 'wets' in 9 and 'does not wet' in 0, while guessing that metals alone are wetted gets 50. No nitride, silica or passivated face was among these. The search can miss a form's lowest cluster, and the slab, its mesh or a sheet's cell can be too small. A search of twice the effort from another seed, on 25 random pairs whose surface mostly stays intact, ended over 0.1 eV lower for 8 of 129 structures and as much higher for 1 (by at most 1.2 eV, or 11% of that one's binding against free atoms). It found 6 forms that the first hadn't, and missed 3. With a denser mesh (and a metal one layer thicker) or a wider sheet, the binding per atom of 12 clusters of four against free atoms moved by at most 0.09 eV (2%). Heaped less flat moved by at most 0.11 eV (10% of its mean size), but for one case whose new search missed the lowest heap, by 2.0 eV."], "members": [{"member": "3 atoms", "note": "Its own record lists doubts.", "r²SCAN+rVV10": 0.69, "RPBE": 0.25, "PBEsol": 0.66}, {"member": "4 atoms", "note": "Its own record lists doubts.", "r²SCAN+rVV10": 0.09, "RPBE": -0.42, "PBEsol": -0.13}, {"member": "5 atoms", "note": "Its flat form's atoms differ in height by 1.1 Å, so that form isn't a level layer. Its own record lists doubts.", "r²SCAN+rVV10": -0.05, "PBEsol": -0.12}, {"member": "6 atoms", "note": "Its flat form's atoms differ in height by 1.1 Å, so that form isn't a level layer. Its own record lists doubts.", "r²SCAN+rVV10": 0.01, "RPBE": -0.25, "PBEsol": -0.04}], "agreement": {"margin": 0.05, "all methods": {"on_each_member's_sign": {"agree": 1, "disagree": 1, "too_close_to_tell": 2}, "on_each_pair's_order": {"agree": 4, "disagree": 1, "too_close_to_tell": 1}}, "PBEsol against r²SCAN+rVV10": {"on_each_member's_sign": {"agree": 1, "disagree": 1, "too_close_to_tell": 2}, "on_each_pair's_order": {"agree": 4, "disagree": 1, "too_close_to_tell": 1}, "mean_difference": -0.0925, "mean_absolute_difference_as_percent_of_the_mean_size": 44.0, "mean_absolute_difference_in_changes_between_members_as_percent_of_their_mean_size": 25.7}, "RPBE against r²SCAN+rVV10": {"on_each_member's_sign": {"agree": 1, "disagree": 1, "too_close_to_tell": 1}, "on_each_pair's_order": {"agree": 2, "disagree": 1}, "mean_difference": -0.403, "mean_absolute_difference_as_percent_of_the_mean_size": 153.2, "mean_absolute_difference_in_changes_between_members_as_percent_of_their_mean_size": 36.8}}}]}